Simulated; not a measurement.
{"film": "amorphous InGaZnO₄", "defect": "one added Cl", "series": "Added Cl atoms in amorphous InGaZnO₄, from site to site", "method": "Plane-wave PAW DFT in our DFT code, at the one k-point (¼, ¼, ¼) and at the film's own fixed lattice. r²SCAN found the structures, with the middle of a smooth cutoff at 330 eV in the searches and then at 540 eV. HSE06, DD-PBE0 and HISS are single points at those structures, at 510 eV. DD-PBE0 has 1/ε∞ = 0.276 of exact exchange, by the film's calculated ε∞, and HISS is a double range-separated hybrid. An even number of electrons was relaxed without spin, and then tested for a lower magnetic state in r²SCAN, but not in the hybrids. \"HSE06, relaxed\" is no single point, but has each structure converged again in HSE06. At each charge DFT relaxed starting structures about the site. Where a first round of those gave a form of the wanted sort, with an even number of electrons, a learned potential proposed more. The lowest form of that sort was taken, which needn't be the lowest in the cell. Where hops were searched, it then settled, step by step, into any lower minimum that it reaches with its charge kept, either over less than 0.2 eV or, if that minimum is no hop away, by a way no higher than its lowest hop. The film wasn't annealed about it. Only the ion Cl⁻ was searched, between the film's atoms or in the place of an O that it pushes out. The first starts lay within about 3.5 Å of the chosen O, and were followed wherever they relaxed to. A hop moves the defect by over 1.5 Å, or changes which anions are bonded to each other. It keeps its charge all the way, and in r²SCAN has a barrier back of at least 0.15 eV. Ways on which the charge leaves for a band weren't aimed at, and don't count. A move of under 2.5 Å counts only if the ion both loses a metal and gains one. Changing places with an O was hardly searched. A hop may only cross the void that it's in, and leaving that can take several times as much, so the lowest doesn't show how mobile it is. A hop's barrier is r²SCAN's highest saddle over the start, with no zero-point energy or correction for images. Where it has several, those within 0.1 eV of that one were tested too, and some lower ones, as where its prefactor is large. Its rate adds the waiting time over any of them that lengthens the wait by a quarter or more in some method. An untested one may still be the slowest. A rate is along that one way, and counts no time in any minimum but the start. A hop's end may fall further. A single hop may be undone, so these aren't the activation energies of diffusion. Climbing-image nudged elastic bands (NEBs) ran towards the likeliest neighbouring minima. A saddle was sought at each hump, and any that converged was relaxed down both sides, until saddles, or NEBs with no hump, joined the two ends, or a few rounds had run. The lowest hops found are given, with each sort of end in turn. Rates are from harmonic transition-state theory with quantum modes and no thermal expansion, times Skodje and Truhlar's tunnelling factor for a parabolic barrier. A prefactor is one saddle's rate divided by exp(−barrier/kT), so it includes the zero-point energy, which the barrier leaves out. Every method's rate has r²SCAN's prefactor, in which any other mode within 15 cm⁻¹ of zero counts as 15. The modes are the whole cell's, at the lower cutoff. Structures and charges are r²SCAN's. A way that was still unjoined after a few rounds of NEBs was dropped, unless those put it under every joined hop, in which case more were run. In, Ga and Zn count as bonded to O, F or N within 2.65, 2.35 and 2.5 Å, and to Cl within 0.35 more. Two anions are bonded within 2.1 Å, or 2.3 with Cl. A metal's count of O leaves out an added O₂. Its bond to O is broken or made if it passes that length by 0.15 Å on both sides.", "film's_making": "The film is modelled by 8 cubic, periodic and stoichiometric cells of 168 atoms, with no surface and no hydrogen of their own. A learned potential cooled each from a melt, at 10 K/ps from 1,900 to 700 K, at no pressure. r²SCAN relaxed the cells to zero pressure, though a cube keeps a shear stress of about 1 GPa, and aged them: it put a vacancy (neutral, and +2) or a proton at each O, or a hydride beside each metal atom, relaxed, undid that and relaxed again, and kept any form that was over 0.04 eV lower with no O–O or metal–metal bond. A wider search can still find lower ones. A sputtered or ALD film isn't made so, and its structure may differ.", "known_errors": "At 14 sites of seven such defects in two compositions, r²SCAN's search was repeated with about twice the starts and paths. Two, of F and Cl in an O's place, found lower starts and hadn't ended. Of the others' 14 lowest barriers, eight stayed within 0.05 eV, and six fell, by 3 to 23%, so a lower hop is often missed. Converged again in cells four times as large, in r²SCAN at the lower cutoff, 13 barriers moved by 0.06 eV (root mean square; 4% of their mean), and one of them by about 20%. Another, which moves 26 atoms, didn't converge there. At the same structures, 94 r²SCAN barriers, none of them O₂'s, differed in VASP by 0.05 eV (root mean square; 4% of their mean), and the oxide ion's by 9%. Against the RPA at the same structures, 131 barriers of F, Cl, N₂ and the oxide ion differed by 8% in r²SCAN, 4% in HSE06, 5% in DD-PBE0 and 14% in HISS (root mean squares, over their mean of 1.3 eV). These defects' prefactors weren't tested, and nor was the harmonic approximation.", "lab_check": "We know of no measured barrier or rate that is surely this defect's, so these values are unchecked.", "cell": {"atoms": "In24 Ga24 Zn24 O96", "side_Å": 12.92, "film's_density_g/cm³": 5.84}, "site": "cell 8, site 114, an O that was chosen at random, apart from its cell's others", "charges": [{"charge": "−1", "start": {"it_is": "a chloride ion", "its_anions": [{"atom": "Cl", "its_metals_(and_how_many_O_each_has)": "In at 2.50 Å (5 O), Ga at 2.58 Å (5 O), Ga at 2.68 Å (4 O)", "Bader_charge_e": -0.66}]}, "search": "21 relaxations at neighbouring places, 17 NEBs and 15 saddles, some of which may be the same", "hops": [{"hop": "Cl moves to another place", "its_move_Å": 3.07, "its_metals": {"kept": "none", "lost": "InGa2", "gained": "GaZn2"}, "saddles_on_the_way": 1, "film's_change": {"furthest_move": "Cl by 3.07 Å", "move_over_0.5_Å": "1 Cl and 4 O", "bonds_broken": "1 In–O", "bonds_made": "1 Zn–O"}, "saddle": {"its_unstable_mode_moves_most": "Cl", "its_anions": [{"atom": "Cl", "its_metals_(and_how_many_O_each_has)": "Ga at 2.39 Å (4 O), Zn at 2.65 Å (4 O), In at 2.81 Å (5 O)", "Bader_charge_e": -0.66}], "atoms_within_3.5_Å_of_the_moving_Cl_xyz": "Cl 0.00 0.00 0.00; Ga 0.84 -1.16 -1.92; Zn -1.60 2.10 -0.17; O -0.85 2.03 1.63; O -0.91 -0.60 -2.52; Ga -2.35 -0.63 -1.36; O 2.09 -1.75 -0.58; In 2.29 -0.80 1.43; O 2.22 1.41 1.16; O -1.23 -1.35 2.32; O -3.04 0.90 -0.51; Ga 0.89 2.54 1.77; O -2.31 -2.22 -0.38; Ga -1.49 -2.82 1.35", "imaginary_wavenumber_cm⁻¹": 66}, "end": {"it_is": "a chloride ion", "its_anions": [{"atom": "Cl", "its_metals_(and_how_many_O_each_has)": "Zn at 2.36 Å (4 O), Ga at 2.51 Å (4 O), Zn at 2.80 Å (4 O)", "Bader_charge_e": -0.7}]}, "end_over_the_start_eV": {"r²SCAN": 0.61, "HSE06": 0.75, "DD-PBE0": 0.79, "HISS": 1.03, "HSE06, relaxed": 0.73}, "barrier_eV": {"r²SCAN": 1.06, "HSE06": 1.11, "DD-PBE0": 1.14, "HISS": 1.27, "HSE06, relaxed": 1.1}, "barrier's_range_across_methods": {"eV": 0.21, "percent_of_their_mean": 18}, "zero-point_change_eV": -0.03, "rates": {"100 °C": {"prefactor_THz": 24.0, "log10_of_the_rate_per_second": {"r²SCAN": -0.9, "HSE06": -1.7, "DD-PBE0": -2.0, "HISS": -3.8, "HSE06, relaxed": -1.5}, "range_in_decades": 2.8}, "250 °C": {"prefactor_THz": 22.0, "log10_of_the_rate_per_second": {"r²SCAN": 3.1, "HSE06": 2.6, "DD-PBE0": 2.4, "HISS": 1.1, "HSE06, relaxed": 2.7}, "range_in_decades": 2.0}, "400 °C": {"prefactor_THz": 21.0, "log10_of_the_rate_per_second": {"r²SCAN": 5.4, "HSE06": 5.0, "DD-PBE0": 4.8, "HISS": 3.8, "HSE06, relaxed": 5.1}, "range_in_decades": 1.6}}}, {"hop": "Cl moves to another place", "its_move_Å": 3.09, "its_metals": {"kept": "Ga", "lost": "InGa", "gained": "GaZn"}, "saddles_on_the_way": 1, "film's_change": {"furthest_move": "Cl by 3.09 Å", "move_over_0.5_Å": "1 Cl and 2 O"}, "saddle": {"its_unstable_mode_moves_most": "Cl", "its_anions": [{"atom": "Cl", "its_metals_(and_how_many_O_each_has)": "Ga at 2.25 Å (4 O), Ga at 2.43 Å (4 O)", "Bader_charge_e": -0.67}], "atoms_within_3.5_Å_of_the_moving_Cl_xyz": "Cl 0.00 0.00 0.00; Ga 0.86 -1.64 1.27; Ga -0.68 2.21 -0.74; O -0.17 -2.66 -0.06; O 0.78 1.80 -1.84; O 1.81 -0.26 2.18; O -2.38 1.59 -0.24; Zn -2.41 1.04 1.63; O -0.21 3.16 0.71; O -2.69 -1.47 -1.45; O -0.37 -2.23 2.55; Ga 2.48 2.00 -1.30", "imaginary_wavenumber_cm⁻¹": 81}, "end": {"it_is": "a chloride ion", "its_anions": [{"atom": "Cl", "its_metals_(and_how_many_O_each_has)": "Ga at 2.34 Å (4 O), Ga at 2.35 Å (4 O), Zn at 2.51 Å (4 O)", "Bader_charge_e": -0.65}]}, "end_over_the_start_eV": {"r²SCAN": 1.4, "HSE06": 1.4, "DD-PBE0": 1.4, "HISS": 1.42, "HSE06, relaxed": 1.39}, "barrier_eV": {"r²SCAN": 1.56, "HSE06": 1.57, "DD-PBE0": 1.56, "HISS": 1.53, "HSE06, relaxed": 1.56}, "barrier's_range_across_methods": {"eV": 0.03, "percent_of_their_mean": 2}, "zero-point_change_eV": 0.01, "rates": {"100 °C": {"prefactor_THz": 74.0, "log10_of_the_rate_per_second": {"r²SCAN": -7.3, "HSE06": -7.3, "DD-PBE0": -7.2, "HISS": -6.8, "HSE06, relaxed": -7.2}, "range_in_decades": 0.5}, "250 °C": {"prefactor_THz": 85.0, "log10_of_the_rate_per_second": {"r²SCAN": -1.1, "HSE06": -1.2, "DD-PBE0": -1.1, "HISS": -0.8, "HSE06, relaxed": -1.1}, "range_in_decades": 0.3}, "400 °C": {"prefactor_THz": 90.0, "log10_of_the_rate_per_second": {"r²SCAN": 2.2, "HSE06": 2.2, "DD-PBE0": 2.3, "HISS": 2.5, "HSE06, relaxed": 2.3}, "range_in_decades": 0.3}}}], "barriers_of_the_other_hops_that_were_found,_in_r²SCAN_at_the_lower_cutoff_eV": [2.28, 2.42]}], "note_on_the_runs": "A run of rough relaxations has up to four, with the time of all and the steps of the longest.", "run_times": ["rough r²SCAN relaxations of a search, in our DFT code, 6 runs (169 atoms): 138 to 1,339 s each on 4 vCPUs (AMD EPYC, Intel Xeon).", "rough r²SCAN bands, with their saddles and descents, in our DFT code, 17 runs (169 atoms): 251 to 4,953 s each on 4 vCPUs (AMD EPYC, Intel Xeon).", "r²SCAN saddle search and single point, in our DFT code, 2 runs (169 atoms): 449 to 504 s each on 8 vCPUs (Intel Xeon).", "single points in HSE06, DD-PBE0, HISS, with the search for lower states, in our DFT code, 4 runs (169 atoms): 41 to 91 s each on one H100.", "HSE06 saddle search and single point, in our DFT code, 2 runs (169 atoms): 31 s each on one H100.", "r²SCAN relaxation and single point, in our DFT code, 2 runs (169 atoms): 346 to 510 s each on 8 vCPUs (Intel Xeon).", "HSE06 relaxation and single point, in our DFT code, 2 runs (169 atoms): 23 to 29 s each on one H100.", "the whole cell's rough r²SCAN force constants, by finite differences, in our DFT code, 3 runs (169 atoms): 185 to 247 s each on one H100."]}